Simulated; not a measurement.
{"series": "Ordered monolayers: R = 1H,1H,2H,2H-perfluorodecyl; Si–H* + R–C≡CH → Si–CH=CHR*", "what_changes": "the face", "about": "These values are gathered from the members' own records, and the series may have further members that aren't given here. A pair of members is compared in the methods that have both. The methods disagree on it if two put it in opposite orders, each by more than any stated margin, and it's otherwise too close to tell if one is within that margin. Signs are counted likewise. A percentage is null where the mean size is within the margin. Agreement between methods doesn't show that they're right.", "quantities": [{"quantity": "the energy of the equation, per molecule, in eV", "methods_and_checks": ["Plane-wave PAW DFT in VASP 6.6.1, at 0 K with no vibrations. rev-vdW-DF2 relaxed the structures, and r²SCAN+rVV10, optB88-vdW and BEEF-vdW are single points on those. Each member's value is that of its density nearest to close packing, of up to three, leaving out any so crowded that a sparser layer is over 0.1 eV lower per molecule and lower even per area, and if possible any with an unbound molecule. Its note gives that density, which also moves its values. These calculations missed our marks against measured monolayers, as their changes of work function are off by 69 to 87%, mostly too negative, and their energies are unchecked. A second, harder search of 55 random layers found a packing over 0.1 eV lower for 3 of them, by up to 0.3 eV (16%). It moved their changes of work function, which depend strongly on the packing, by about 0.14 eV (12%) on average, and by up to 1.6 eV."], "members": [{"member": "Si(100)-(2×1), with one H on each dimer atom", "note": "At 2.26 molecules per nm².", "rev-vdW-DF2": -2.71, "r²SCAN+rVV10": -2.89, "optB88-vdW": -3.1, "BEEF-vdW": -2.75}, {"member": "Si(110), with one H on each top Si atom", "note": "At 2.39 molecules per nm².", "rev-vdW-DF2": -2.67, "r²SCAN+rVV10": -2.82, "optB88-vdW": -3.11, "BEEF-vdW": -2.7}, {"member": "Si(111), with one H on each top Si atom", "note": "At 2.61 molecules per nm².", "rev-vdW-DF2": -2.62, "r²SCAN+rVV10": -2.76, "optB88-vdW": -3.04, "BEEF-vdW": -2.7}], "agreement": {"margin": 0.1, "all methods": {"on_each_member's_sign": {"agree": 3, "disagree": 0}, "on_each_pair's_order": {"agree": 0, "disagree": 0, "too_close_to_tell": 3}}, "r²SCAN+rVV10 against rev-vdW-DF2": {"on_each_member's_sign": {"agree": 3, "disagree": 0}, "on_each_pair's_order": {"agree": 0, "disagree": 0, "too_close_to_tell": 3}, "mean_difference": -0.157, "mean_absolute_difference_as_percent_of_the_mean_size": 5.9, "mean_absolute_difference_in_changes_between_members_as_percent_of_their_mean_size": null}, "optB88-vdW against rev-vdW-DF2": {"on_each_member's_sign": {"agree": 3, "disagree": 0}, "on_each_pair's_order": {"agree": 0, "disagree": 0, "too_close_to_tell": 3}, "mean_difference": -0.417, "mean_absolute_difference_as_percent_of_the_mean_size": 15.6, "mean_absolute_difference_in_changes_between_members_as_percent_of_their_mean_size": null}, "BEEF-vdW against rev-vdW-DF2": {"on_each_member's_sign": {"agree": 3, "disagree": 0}, "on_each_pair's_order": {"agree": 0, "disagree": 0, "too_close_to_tell": 3}, "mean_difference": -0.05, "mean_absolute_difference_as_percent_of_the_mean_size": 1.9, "mean_absolute_difference_in_changes_between_members_as_percent_of_their_mean_size": null}}}, {"quantity": "the change of work function, in eV", "methods_and_checks": ["Plane-wave PAW DFT in VASP 6.6.1, at 0 K with no vibrations. rev-vdW-DF2 relaxed the structures, and r²SCAN+rVV10, optB88-vdW and BEEF-vdW are single points on those. Each member's value is that of its density nearest to close packing, of up to three, leaving out any so crowded that a sparser layer is over 0.1 eV lower per molecule and lower even per area, and if possible any with an unbound molecule. Its note gives that density, which also moves its values. These calculations missed our marks against measured monolayers, as their changes of work function are off by 69 to 87%, mostly too negative, and their energies are unchecked. A second, harder search of 55 random layers found a packing over 0.1 eV lower for 3 of them, by up to 0.3 eV (16%). It moved their changes of work function, which depend strongly on the packing, by about 0.14 eV (12%) on average, and by up to 1.6 eV."], "members": [{"member": "Si(100)-(2×1), with one H on each dimer atom", "note": "At 2.26 molecules per nm².", "rev-vdW-DF2": 0.51, "r²SCAN+rVV10": 0.5, "optB88-vdW": 0.52, "BEEF-vdW": 0.52}, {"member": "Si(110), with one H on each top Si atom", "note": "At 2.39 molecules per nm².", "rev-vdW-DF2": 0.54, "r²SCAN+rVV10": 0.53, "optB88-vdW": 0.55, "BEEF-vdW": 0.55}, {"member": "Si(111), with one H on each top Si atom", "note": "At 2.61 molecules per nm².", "rev-vdW-DF2": 0.64, "r²SCAN+rVV10": 0.64, "optB88-vdW": 0.65, "BEEF-vdW": 0.66}], "agreement": {"margin": 0.3, "all methods": {"on_each_member's_sign": {"agree": 3, "disagree": 0}, "on_each_pair's_order": {"agree": 0, "disagree": 0, "too_close_to_tell": 3}}, "r²SCAN+rVV10 against rev-vdW-DF2": {"on_each_member's_sign": {"agree": 3, "disagree": 0}, "on_each_pair's_order": {"agree": 0, "disagree": 0, "too_close_to_tell": 3}, "mean_difference": -0.00667, "mean_absolute_difference_as_percent_of_the_mean_size": 1.2, "mean_absolute_difference_in_changes_between_members_as_percent_of_their_mean_size": null}, "optB88-vdW against rev-vdW-DF2": {"on_each_member's_sign": {"agree": 3, "disagree": 0}, "on_each_pair's_order": {"agree": 0, "disagree": 0, "too_close_to_tell": 3}, "mean_difference": 0.01, "mean_absolute_difference_as_percent_of_the_mean_size": 1.8, "mean_absolute_difference_in_changes_between_members_as_percent_of_their_mean_size": null}, "BEEF-vdW against rev-vdW-DF2": {"on_each_member's_sign": {"agree": 3, "disagree": 0}, "on_each_pair's_order": {"agree": 0, "disagree": 0, "too_close_to_tell": 3}, "mean_difference": 0.0133, "mean_absolute_difference_as_percent_of_the_mean_size": 2.4, "mean_absolute_difference_in_changes_between_members_as_percent_of_their_mean_size": null}}}]}